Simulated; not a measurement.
{"series": "NH₂ replaced by X (2.9 per nm², or 1/4 for each (1×1) cell of the unreconstructed face), on GaN(0001), with NH₂ on three in four of the top Ga atoms and NH₃ on the rest", "what_changes": "the halogen X", "about": "These values are gathered from the members' own records, and the series may have further members that aren't given here. A pair of members is compared in the methods that have both. The methods disagree on it if two put it in opposite orders, each by more than any stated margin, and it's otherwise too close to tell if one is within that margin. Signs are counted likewise. A percentage is null where the mean size is within the margin. Agreement between methods doesn't show that they're right.", "quantities": [{"quantity": "the mean energy of NH₂(surface) + HX(g) → X(surface) + NH₃(g), in eV", "methods_and_checks": ["r²SCAN+rVV10, on the lowest structures that a search on learned potentials and DFT's relaxations found. A mean or a change counts from the starting surface. RPBE, rev-vdW-DF2 and HSE06 are single points on the r²SCAN+rVV10 structures and lattice, and of those only rev-vdW-DF2 has dispersion. The cell keeps the untreated lattice, so a modified layer can be strained. Energies have no zero-point, thermal or spin–orbit terms, and none is a barrier. These values haven't been checked against measurements."], "members": [{"member": "F", "note": "The added atoms lie on the surface, and break none of its back bonds.", "r²SCAN+rVV10": -1.14, "RPBE": -1.38, "rev-vdW-DF2": -1.1, "HSE06": -1.21}, {"member": "Cl", "note": "The added atoms lie on the surface, and break none of its back bonds.", "r²SCAN+rVV10": -1.16, "RPBE": -1.08, "rev-vdW-DF2": -1.11, "HSE06": -1.15}, {"member": "Br", "note": "Back bonds broken in the cell, besides those of the atoms that were exchanged: 3. Added atoms that lie beneath a neighbour: 0. Atoms other than H, N, O, S and halogens that lie over 1.2 Å from the starting places that they best match: 1 Ga (up to 5.6 Å; 1 lifted by over 1.5 Å, and at most 2.7). New bonds to the starting surface's terminal groups aren't counted, though those can take part. The starting surface had 2 NH₃ more.", "r²SCAN+rVV10": -1.11, "RPBE": -1.21, "rev-vdW-DF2": -1.08, "HSE06": -1.2}], "agreement": {"margin": 0.03, "all methods": {"on_each_member's_sign": {"agree": 3, "disagree": 0}, "on_each_pair's_order": {"agree": 0, "disagree": 1, "too_close_to_tell": 2}}, "RPBE against r²SCAN+rVV10": {"on_each_member's_sign": {"agree": 3, "disagree": 0}, "on_each_pair's_order": {"agree": 0, "disagree": 1, "too_close_to_tell": 2}, "mean_difference": -0.0867, "mean_absolute_difference_as_percent_of_the_mean_size": 12.3, "mean_absolute_difference_in_changes_between_members_as_percent_of_their_mean_size": 640.0}, "rev-vdW-DF2 against r²SCAN+rVV10": {"on_each_member's_sign": {"agree": 3, "disagree": 0}, "on_each_pair's_order": {"agree": 0, "disagree": 0, "too_close_to_tell": 3}, "mean_difference": 0.04, "mean_absolute_difference_as_percent_of_the_mean_size": 3.5, "mean_absolute_difference_in_changes_between_members_as_percent_of_their_mean_size": 40.0}, "HSE06 against r²SCAN+rVV10": {"on_each_member's_sign": {"agree": 3, "disagree": 0}, "on_each_pair's_order": {"agree": 0, "disagree": 1, "too_close_to_tell": 2}, "mean_difference": -0.05, "mean_absolute_difference_as_percent_of_the_mean_size": 5.0, "mean_absolute_difference_in_changes_between_members_as_percent_of_their_mean_size": 200.0}}}, {"quantity": "the rise of the vacuum level over the slab's inside, in eV", "methods_and_checks": [{"for": ["F", "Cl"], "about": "r²SCAN+rVV10, on the lowest structures that a search on learned potentials and DFT's relaxations found. A mean or a change counts from the starting surface. RPBE, rev-vdW-DF2 and HSE06 are single points on the r²SCAN+rVV10 structures and lattice, and of those only rev-vdW-DF2 has dispersion. The cell keeps the untreated lattice, so a modified layer can be strained. Energies have no zero-point, thermal or spin–orbit terms, and none is a barrier. These values haven't been checked against measurements."}, {"for": ["Br"], "about": "r²SCAN+rVV10, on the lowest structures that a search on learned potentials and DFT's relaxations found. A mean or a change counts from the starting surface. RPBE, rev-vdW-DF2 and HSE06 are single points on the r²SCAN+rVV10 structures and lattice, and of those only rev-vdW-DF2 has dispersion. The cell keeps the untreated lattice, so a modified layer can be strained. Energies have no zero-point, thermal or spin–orbit terms, and none is a barrier. These values haven't been checked against measurements. A rebuilt layer's shift of levels depends on the structure that its search ended in, which all the methods share. In 76 such layers a second search moved it by a mean 22% (0.24 eV) in r²SCAN+rVV10, and by up to 2 eV, with a change of sign. It moved 78 plain overlayers' shifts by a mean 4%, and seven of those by 0.05 to 0.5 eV."}], "members": [{"member": "F", "r²SCAN+rVV10": 0.47, "RPBE": 0.45, "rev-vdW-DF2": 0.44, "HSE06": 0.5}, {"member": "Cl", "r²SCAN+rVV10": 0.72, "RPBE": 0.7, "rev-vdW-DF2": 0.68, "HSE06": 0.74}, {"member": "Br", "r²SCAN+rVV10": 1.22, "RPBE": 1.19, "rev-vdW-DF2": 1.16, "HSE06": 1.23}], "agreement": {"margin": 0.03, "all methods": {"on_each_member's_sign": {"agree": 3, "disagree": 0}, "on_each_pair's_order": {"agree": 3, "disagree": 0}}, "RPBE against r²SCAN+rVV10": {"on_each_member's_sign": {"agree": 3, "disagree": 0}, "on_each_pair's_order": {"agree": 3, "disagree": 0}, "mean_difference": -0.0233, "mean_absolute_difference_as_percent_of_the_mean_size": 2.9, "mean_absolute_difference_in_changes_between_members_as_percent_of_their_mean_size": 1.3}, "rev-vdW-DF2 against r²SCAN+rVV10": {"on_each_member's_sign": {"agree": 3, "disagree": 0}, "on_each_pair's_order": {"agree": 3, "disagree": 0}, "mean_difference": -0.0433, "mean_absolute_difference_as_percent_of_the_mean_size": 5.4, "mean_absolute_difference_in_changes_between_members_as_percent_of_their_mean_size": 4.0}, "HSE06 against r²SCAN+rVV10": {"on_each_member's_sign": {"agree": 3, "disagree": 0}, "on_each_pair's_order": {"agree": 3, "disagree": 0}, "mean_difference": 0.02, "mean_absolute_difference_as_percent_of_the_mean_size": 2.5, "mean_absolute_difference_in_changes_between_members_as_percent_of_their_mean_size": 2.7}}}, {"quantity": "the energy to take off GaX₃(g), in eV", "methods_and_checks": ["r²SCAN+rVV10. Each value is one local removal from the lowest structure that a search found, with ligands from within 5 Å. What stays behind was only relaxed, so a value is an upper bound, and can jump by several eV between members with the atom that was within reach and how well its hole heals. All the methods share those structures, so their agreement doesn't make such a jump a trend in etching. None has been checked against a measurement. RPBE, rev-vdW-DF2 and HSE06 are single points on the r²SCAN+rVV10 structures and lattice, and of those only rev-vdW-DF2 has dispersion. The cell keeps the untreated lattice, so a modified layer can be strained. Energies have no zero-point, thermal or spin–orbit terms, and none is a barrier."], "members": [{"member": "F", "note": "Bonds cut: 4 Ga–N and 3 Ga–F. It had none of its 3 ligands, and took 3 from other atoms. With the rest in its lowest known form it would be 7.85 eV in r²SCAN+rVV10.", "r²SCAN+rVV10": 8.93, "RPBE": 6.68, "rev-vdW-DF2": 8.22, "HSE06": 7.98}, {"member": "Cl", "note": "Bonds cut: 4 Ga–N and 3 Ga–Cl. It had none of its 3 ligands, and took 3 from other atoms.", "r²SCAN+rVV10": 7.74, "RPBE": 4.6, "rev-vdW-DF2": 7.05, "HSE06": 6.42}, {"member": "Br", "note": "Bonds cut: 3 Ga–N and 2 Ga–Br. It had 1 of its 3 ligands, and took 2 from other atoms.", "r²SCAN+rVV10": 6.2, "RPBE": 3.47, "rev-vdW-DF2": 5.45, "HSE06": 5.16}], "agreement": {"margin": 0.03, "all methods": {"on_each_member's_sign": {"agree": 3, "disagree": 0}, "on_each_pair's_order": {"agree": 3, "disagree": 0}}, "RPBE against r²SCAN+rVV10": {"on_each_member's_sign": {"agree": 3, "disagree": 0}, "on_each_pair's_order": {"agree": 3, "disagree": 0}, "mean_difference": -2.71, "mean_absolute_difference_as_percent_of_the_mean_size": 35.5, "mean_absolute_difference_in_changes_between_members_as_percent_of_their_mean_size": 32.6}, "rev-vdW-DF2 against r²SCAN+rVV10": {"on_each_member's_sign": {"agree": 3, "disagree": 0}, "on_each_pair's_order": {"agree": 3, "disagree": 0}, "mean_difference": -0.717, "mean_absolute_difference_as_percent_of_the_mean_size": 9.4, "mean_absolute_difference_in_changes_between_members_as_percent_of_their_mean_size": 2.2}, "HSE06 against r²SCAN+rVV10": {"on_each_member's_sign": {"agree": 3, "disagree": 0}, "on_each_pair's_order": {"agree": 3, "disagree": 0}, "mean_difference": -1.1, "mean_absolute_difference_as_percent_of_the_mean_size": 14.5, "mean_absolute_difference_in_changes_between_members_as_percent_of_their_mean_size": 13.6}}}]}